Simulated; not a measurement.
{"material": "R-3 ZnGeO₃(0001) on F-43m CdS(111)A", "family": "junctions of semiconductors and insulators", "design": {"substrate": "CdS F-43m", "film": "ZnGeO3", "fit": 1}, "method": "One abrupt interface between two stoichiometric slabs in vacuum, at 0 K, with the film strained to the substrate. Indices are on the axes of each space group's standard setting. Each crystal was relaxed beforehand in r²SCAN+rVV10 in VASP. The learned potential PET-MAD ranked its faces and endings, and with D3 chose the arrangement, and but for magnetic metals and some other magnets set the film's thinning and inner displacements and each slab's far face, which DFT holds as they are. r²SCAN+rVV10 in our DFT code (PAW, 480 eV, dipole correction) relaxed up to 6 Å on each side of the interface, and the same atoms of each slab alone, for up to three pairs of endings. The values are those of the pair with the highest work of separation less the cost of its two cuts, which is the potential's less what the bare slabs gain in DFT. Band edges are those of the unstrained bulk crystals in HSE06, plus any spin–orbit shift from r²SCAN in VASP, lined up by the atoms' potentials in each slab's middle, and followed to the interface along any field there.", "check_against_measurements": {"summary": "The valence offsets were compared with published measurements on 103 pairs, whatever face was measured, and the conduction offsets on 40, many of them derived from measured gaps. They were 0.91 and 0.93 eV off (root mean square). Half of the valence offsets were within 0.38 eV, but 19 missed by over 1 eV, and the worst by 3.9 eV. Sorted afterwards, those with a face that is said to be made neutral by a partly filled plane, or with a warning of a field, did no better than predicting no change, and those with a gap of over 6 eV were about 1.2 eV off. The work and the dipole are unchecked. About a fifth of the library was added after this comparison: most of its magnets, ordered alloys and semimetals, every crystal of over 24 atoms, and those with Pr, Nd or a noble gas.", "properties": {"valence offset": {"bar": "missed, with a mean error in a change of 0.92 eV, against a bar of 0.35 and 1.76 for predicting no change", "least_change_taken_as_resolved": "0.95 eV"}, "conduction offset": {"bar": "missed, with a mean error in a change of 0.70 eV, against a bar of 0.35 and 1.42 for predicting no change", "least_change_taken_as_resolved": "0.95 eV"}}}, "known_limit": "Our DFT code often warns that a k-mesh, which is shifted off Γ, lacks the crystal's symmetry. For 107 bulk crystals with that warning, the HSE06 gaps were within 0.1 eV of VASP's. Its effect on the slabs is untested.", "warnings": ["Nothing tests how far the two crystals would react in time, or whether this interface could be grown. Other faces, endings or oxygen contents can give very different values."], "caution": "Some of these results are doubtful; see the notes after them.", "substrate": {"formula": "CdS", "space_group": "F-43m", "lattice_lengths_A": [5.862, 5.862, 5.862], "face": "(111)A", "cells_in_the_ending": 4, "outer_planes_before_relaxing": "Cd₃, S₄ at 0.8 Å", "on_the_relaxed_bare_face": "each element's outermost atom lies at a depth of 0.0 Å for Cd and 0.1 Å for S", "hse06_gap_eV": 2.11, "r2scan_rvv10_gap_without_spin_orbit_coupling_eV": 1.5, "spin_orbit_coupling_included": true, "bare_ionisation_energy_eV": 5.9, "bare_electron_affinity_eV": 3.79}, "film": {"formula": "ZnGeO3", "space_group": "R-3", "lattice_lengths_A": [4.965, 4.965, 13.788], "face": "(0001)", "cells_in_the_ending": 1, "outer_planes_before_relaxing": "Zn, O₃ at 0.8 Å, Ge₂ at 1.8 Å, O₃ at 2.9 Å", "on_the_relaxed_bare_face": "each element's outermost atom lies at a depth of 0.0 Å for Zn, 0.4 Å for O and 1.4 Å for Ge", "note": "The lattice lengths are the unstrained crystal's, and the bare levels the strained film's.", "hse06_gap_eV": 4.46, "r2scan_rvv10_gap_without_spin_orbit_coupling_eV": 3.2, "spin_orbit_coupling_included": true, "bare_ionisation_energy_eV": 7.24, "bare_electron_affinity_eV": 2.78}, "fit": "3 cells of ZnGeO₃(0001) on 4 of CdS(111)A, with [1-100] along [10-1], in 59.5 Å² and 176 atoms; the film is strained by −3.6% and −3.6% in the plane and +2.9% along its normal", "values": {"valence_offset_eV": -1.29, "conduction_offset_eV": 1.06, "work_of_separation_J_per_m2": 1.04, "shortest_distance_across_A": 2.3, "interface_dipole_eV": 0.05, "alignment": "straddling (type I), with the lower conduction edge in CdS and the higher valence edge in CdS"}, "standard_errors": {}, "definitions": {"valence_offset_eV": "The film's valence edge less the substrate's.", "conduction_offset_eV": "The film's conduction edge less the substrate's.", "work_of_separation_J_per_m2": "The energy to part the interface into two relaxed slabs, with the film still strained.", "shortest_distance_across_A": "The shortest distance between an atom of the substrate and one of the film.", "interface_dipole_eV": "How far joining raises the film's levels against the substrate's, from where a common vacuum level puts them."}, "search": ["the learned potential PET-MAD, with D3's dispersion, relaxed 32 placings of 2 pairs of endings, and has a work of separation of 1.00 J/m² for this one", "CdS(111)A is made neutral by a partly filled outer plane, and ends, before relaxing and in 4 cells of its face, in Cd₃, S₄ at 0.8 Å", "ZnGeO₃ ends, before relaxing and in one cell of its face, in Zn, O₃ at 0.8 Å, Ge₂ at 1.8 Å, O₃ at 2.9 Å"], "other_endings": ["in the same DFT with CdS ending in S, Cd₄ at 2.5 Å, which ranks 0.73 J/m² behind: valence offset +0.29 eV, conduction offset +2.64 eV, dipole +0.90 eV and work of separation 0.42 J/m², with a bare ionisation energy of 6.63 eV for CdS and Zn–S nearest across (its joined cell's furthest atom, of S, moved 2.61 Å; less sure, for a rearranged joined cell and a rearranged bare slab)"], "bonding": "shortest distance across 2.30 Å (Zn–S, the film's atom first); contacts within 1.17 times their covalent radii and 0.7 Å of both atoms' shortest: Zn–S 5.0 per nm² at 2.30 Å, Zn–Cd 5.0 per nm² at 2.85–2.86 Å", "structure": {"cell_A": [[8.29, 0.0, 0.0], [-4.145, 7.179, 0.0], [0.0, 0.0, 56.0]], "symbols": "Cd S S S S Cd Cd Cd Cd S S S S Cd Cd Cd Cd S S S S Cd Cd Cd Cd S S S S Cd Cd Cd Cd S S S S Cd Cd Cd Cd S S S S Cd Cd Cd Cd S S S S Cd Cd Cd Zn O O O Ge Ge O O O Zn Zn O O O Ge Ge O O O Zn Zn O O O Ge Ge O O O Zn Zn O O O Ge Ge O O O Zn Zn O O O Ge Ge O O O Zn Zn O O O Ge Ge O O O Zn Zn O O O Ge Ge O O O Zn Zn O O O Ge Ge O O O Zn Zn O O O Ge Ge O O O Zn Zn O O O Ge Ge O O O Zn Zn O O O Ge Ge O O O Zn Zn O O O Ge Ge O O O Zn", "substrate_atoms": 56, "positions_from_the_learned_potential_A": [[2.06, 1.18, 7.56], [2.07, 5.98, 8.38], [4.05, 2.34, 8.53], [-2.07, 6.07, 8.56], [0.08, 2.34, 8.55], [3.98, 7.07, 9.5], [6.21, 3.57, 9.18], [0.17, 7.08, 9.49], [2.07, 3.78, 9.48], [4.14, 7.18, 12.0], [6.22, 3.59, 11.79], [0.0, 7.18, 12.0], [2.07, 3.6, 11.99], [2.07, 1.2, 12.78], [-0.0, 4.79, 12.78], [6.22, 1.2, 12.78], [4.15, 4.79, 12.78], [2.07, 1.2, 15.31], [-0.0, 4.79, 15.31], [6.22, 1.2, 15.31], [4.15, 4.79, 15.31], [4.15, 2.39, 16.16], [2.07, 5.98, 16.16], [-0.0, 2.39, 16.16], [-2.07, 5.98, 16.16], [4.15, 2.39, 18.7], [2.07, 5.98, 18.7], [-0.0, 2.39, 18.7], [-2.07, 5.98, 18.7], [-2.07, 3.59, 19.54], [-0.0, 0.0, 19.54], [2.07, 3.59, 19.54], [4.15, 0.0, 19.54], [-2.07, 3.59, 22.08], [-0.0, 0.0, 22.08], [2.07, 3.59, 22.08], [4.15, 0.0, 22.08], [0.0, 4.79, 22.93], [2.07, 1.2, 22.93], [4.15, 4.79, 22.93], [6.22, 1.2, 22.93], [-0.01, 4.78, 25.46], [1.97, 1.35, 25.45], [4.31, 4.8, 25.45], [6.11, 1.04, 25.45], [2.16, 5.8, 26.28], [4.13, 2.4, 26.27], [-1.97, 6.16, 26.28], [-0.22, 2.38, 26.29], [2.33, 5.44, 28.78], [4.12, 2.42, 28.77], [-1.77, 6.57, 28.78], [-0.68, 2.5, 28.78], [5.63, 4.37, 29.48], [5.0, 0.12, 29.47], [1.67, 2.77, 29.47], [2.71, 4.81, 48.44], [4.26, 5.74, 48.06], [6.88, 0.61, 48.07], [1.13, 0.91, 48.07], [5.47, 4.81, 47.06], [8.23, 0.03, 46.92], [-2.92, 6.3, 45.9], [-1.48, 4.16, 45.9], [4.23, 3.98, 45.9], [2.71, 4.81, 44.98], [5.47, 4.81, 44.21], [6.96, 0.95, 43.32], [1.38, 0.66, 43.32], [3.92, 5.64, 43.32], [8.23, 0.02, 42.37], [2.71, 4.81, 42.1], [-0.17, 1.49, 41.16], [-2.88, 6.57, 41.16], [2.88, 6.38, 41.16], [5.47, 4.81, 40.28], [8.23, 0.02, 39.47], [5.58, 3.35, 38.59], [4.15, 5.45, 38.59], [-1.61, 5.64, 38.59], [2.71, 0.02, 37.65], [5.47, 4.81, 37.37], [-1.55, 3.88, 36.43], [4.03, 4.17, 36.43], [-2.65, 6.38, 36.43], [8.24, 0.02, 35.58], [2.69, 4.81, 34.76], [4.21, 5.7, 33.91], [6.89, 0.67, 33.91], [1.19, 0.87, 33.91], [5.47, 4.8, 32.88], [8.24, 0.02, 32.77], [-2.99, 6.26, 31.78], [-1.48, 4.15, 31.67], [4.26, 3.96, 31.66], [-1.55, 7.17, 30.99], [2.71, 0.03, 48.44], [4.26, 0.95, 48.06], [2.73, 3.0, 48.07], [5.27, 3.3, 48.07], [5.47, 0.02, 47.06], [4.09, 2.42, 46.92], [5.37, 1.51, 45.9], [2.67, 6.55, 45.9], [0.09, 6.37, 45.9], [2.71, 0.02, 44.98], [5.47, 0.02, 44.21], [2.82, 3.35, 43.32], [5.53, 3.05, 43.32], [3.92, 0.85, 43.32], [4.09, 2.42, 42.37], [2.71, 0.02, 42.1], [3.98, 3.88, 41.16], [5.41, 1.78, 41.16], [2.88, 1.59, 41.16], [5.47, 0.02, 40.28], [4.09, 2.42, 39.47], [1.44, 5.74, 38.59], [4.15, 0.66, 38.59], [6.68, 0.85, 38.59], [6.85, 2.42, 37.65], [5.47, 0.02, 37.37], [2.6, 6.28, 36.43], [-0.11, 6.57, 36.43], [5.64, 1.59, 36.43], [4.09, 2.42, 35.54], [2.72, 0.0, 34.76], [4.19, 0.94, 33.82], [2.77, 3.06, 33.83], [5.32, 3.23, 33.83], [5.47, 0.03, 32.88], [4.09, 2.41, 32.63], [5.35, 1.49, 31.66], [2.68, 6.62, 31.78], [0.1, 6.37, 31.68], [6.94, 2.32, 30.98], [6.85, 2.42, 48.44], [0.11, 3.34, 48.06], [-1.41, 5.4, 48.07], [1.13, 5.69, 48.07], [1.33, 2.42, 47.06], [-0.06, 4.81, 46.92], [1.22, 3.91, 45.9], [2.67, 1.76, 45.9], [0.09, 1.59, 45.9], [6.85, 2.42, 44.98], [1.33, 2.42, 44.21], [-1.33, 5.74, 43.32], [1.38, 5.45, 43.32], [-0.23, 3.25, 43.32], [-0.06, 4.81, 42.37], [6.85, 2.42, 42.1], [-0.17, 6.28, 41.16], [1.27, 4.17, 41.16], [-1.27, 3.98, 41.16], [1.33, 2.42, 40.28], [-0.06, 4.81, 39.47], [1.44, 0.95, 38.59], [0.0, 3.05, 38.59], [2.54, 3.25, 38.59], [2.71, 4.81, 37.65], [1.33, 2.42, 37.37], [2.6, 1.49, 36.43], [-0.11, 1.78, 36.43], [1.5, 3.98, 36.43], [-0.05, 4.81, 35.53], [6.87, 2.43, 34.76], [0.07, 3.34, 33.84], [-1.38, 5.43, 33.84], [1.15, 5.64, 33.84], [1.34, 2.41, 32.88], [-0.05, 4.81, 32.64], [1.23, 3.89, 31.68], [2.67, 1.79, 31.66], [0.16, 1.53, 31.78], [2.74, 4.93, 30.99]], "relaxed_positions_A": [[2.06, 1.18, 7.56], [2.07, 5.98, 8.38], [4.05, 2.34, 8.53], [-2.07, 6.07, 8.56], [0.08, 2.34, 8.55], [3.98, 7.07, 9.5], [6.21, 3.57, 9.18], [0.17, 7.08, 9.49], [2.07, 3.78, 9.48], [4.14, 7.18, 12.0], [6.22, 3.59, 11.79], [0.0, 7.18, 12.0], [2.07, 3.6, 11.99], [2.07, 1.2, 12.78], [0.0, 4.79, 12.78], [6.22, 1.2, 12.78], [4.15, 4.79, 12.78], [2.07, 1.2, 15.31], [0.0, 4.79, 15.31], [6.22, 1.2, 15.31], [4.15, 4.79, 15.31], [4.15, 2.39, 16.16], [2.07, 5.98, 16.16], [0.0, 2.39, 16.16], [-2.07, 5.98, 16.16], [4.15, 2.39, 18.7], [2.07, 5.98, 18.7], [0.0, 2.39, 18.7], [-2.07, 5.98, 18.7], [-2.07, 3.59, 19.54], [0.0, 0.0, 19.54], [2.07, 3.59, 19.54], [4.15, 0.0, 19.54], [-2.07, 3.59, 22.08], [0.0, 0.0, 22.08], [2.07, 3.59, 22.08], [4.15, 0.0, 22.08], [0.0, 4.79, 22.93], [2.07, 1.2, 22.93], [4.15, 4.79, 22.93], [6.22, 1.2, 22.93], [-0.01, 4.78, 25.46], [1.96, 1.35, 25.45], [4.32, 4.8, 25.45], [6.11, 1.04, 25.45], [2.16, 5.8, 26.28], [4.13, 2.4, 26.26], [-1.97, 6.16, 26.28], [-0.22, 2.38, 26.28], [2.33, 5.44, 28.79], [4.11, 2.42, 28.77], [-1.78, 6.56, 28.79], [-0.68, 2.5, 28.79], [5.62, 4.38, 29.5], [5.01, 0.13, 29.49], [1.67, 2.75, 29.49], [2.71, 4.81, 48.45], [4.26, 5.74, 48.08], [6.88, 0.61, 48.08], [1.13, 0.91, 48.08], [5.47, 4.81, 47.08], [8.24, 0.02, 46.93], [-2.92, 6.3, 45.92], [-1.48, 4.16, 45.92], [4.24, 3.98, 45.91], [2.71, 4.81, 45.0], [5.47, 4.81, 44.23], [6.97, 0.95, 43.33], [1.39, 0.66, 43.33], [3.92, 5.64, 43.33], [8.24, 0.02, 42.39], [2.71, 4.81, 42.12], [-0.16, 1.49, 41.17], [-2.87, 6.57, 41.17], [2.88, 6.37, 41.17], [5.47, 4.81, 40.29], [8.24, 0.02, 39.48], [5.59, 3.35, 38.61], [4.15, 5.44, 38.6], [-1.6, 5.64, 38.61], [2.71, 0.02, 37.66], [5.47, 4.81, 37.39], [-1.54, 3.88, 36.45], [4.03, 4.17, 36.44], [-2.65, 6.37, 36.44], [8.24, 0.02, 35.6], [2.69, 4.81, 34.76], [4.21, 5.71, 33.93], [6.89, 0.67, 33.93], [1.19, 0.87, 33.92], [5.47, 4.8, 32.89], [8.24, 0.02, 32.78], [-2.99, 6.26, 31.78], [-1.48, 4.15, 31.69], [4.26, 3.96, 31.68], [-1.55, 7.17, 30.99], [2.71, 0.02, 48.45], [4.26, 0.95, 48.08], [2.74, 3.0, 48.08], [5.28, 3.3, 48.08], [5.47, 0.02, 47.08], [4.09, 2.42, 46.93], [5.37, 1.51, 45.92], [2.67, 6.55, 45.92], [0.09, 6.37, 45.91], [2.71, 0.02, 45.0], [5.47, 0.02, 44.23], [2.82, 3.35, 43.33], [5.53, 3.05, 43.33], [3.92, 0.85, 43.33], [4.09, 2.42, 42.39], [2.71, 0.02, 42.12], [3.98, 3.88, 41.17], [5.42, 1.78, 41.17], [2.88, 1.59, 41.17], [5.47, 0.02, 40.29], [4.09, 2.42, 39.48], [1.44, 5.74, 38.61], [4.15, 0.66, 38.6], [6.69, 0.85, 38.61], [6.86, 2.42, 37.66], [5.47, 0.02, 37.39], [2.6, 6.27, 36.45], [-0.11, 6.57, 36.44], [5.64, 1.59, 36.44], [4.09, 2.42, 35.56], [2.72, 0.0, 34.76], [4.19, 0.95, 33.84], [2.77, 3.06, 33.84], [5.32, 3.23, 33.84], [5.47, 0.03, 32.89], [4.1, 2.41, 32.65], [5.36, 1.5, 31.67], [2.68, 6.62, 31.79], [0.1, 6.37, 31.69], [6.94, 2.32, 30.98], [6.86, 2.42, 48.45], [0.12, 3.34, 48.08], [-1.41, 5.39, 48.08], [1.13, 5.69, 48.08], [1.33, 2.42, 47.08], [-0.05, 4.81, 46.93], [1.23, 3.9, 45.92], [2.67, 1.76, 45.92], [0.09, 1.58, 45.91], [6.86, 2.42, 45.0], [1.33, 2.42, 44.23], [-1.32, 5.74, 43.33], [1.39, 5.44, 43.33], [-0.22, 3.24, 43.33], [-0.05, 4.81, 42.39], [6.86, 2.42, 42.12], [-0.16, 6.27, 41.17], [1.27, 4.17, 41.17], [-1.26, 3.98, 41.17], [1.33, 2.42, 40.29], [-0.05, 4.81, 39.48], [1.44, 0.95, 38.61], [0.01, 3.05, 38.6], [2.54, 3.24, 38.61], [2.71, 4.81, 37.66], [1.33, 2.42, 37.39], [2.6, 1.49, 36.45], [-0.11, 1.78, 36.44], [1.5, 3.98, 36.44], [-0.05, 4.81, 35.55], [6.87, 2.43, 34.76], [0.07, 3.34, 33.85], [-1.38, 5.44, 33.85], [1.16, 5.64, 33.85], [1.34, 2.41, 32.89], [-0.05, 4.81, 32.65], [1.23, 3.9, 31.69], [2.67, 1.78, 31.67], [0.16, 1.53, 31.78], [2.75, 4.93, 30.99]], "largest_force_eV_per_A": 0.031}, "notes_on_the_results": {"warnings": ["CdS's bare levels, and so the dipole, are those of its partly filled plane, and may be far from a real surface's. So may the line-up, where the crystals hardly bond."]}, "run_times": ["structure search with the learned potential PET-MAD and D3 (176 atoms): 565 s on 16 vCPUs (AMD EPYC).", "r²SCAN+rVV10 potentials and edges of a bulk crystal in our DFT code, 2 runs (2 to 10 atoms): 5 to 13 s each on 16 vCPUs (AMD EPYC, Intel Xeon).", "HSE06 band edges of a bulk crystal in our DFT code, 2 runs (2 to 10 atoms): 7 to 26 s each on 16 vCPUs (Intel Xeon).", "r²SCAN+rVV10 relaxation of a slab in our DFT code, 5 runs (56 to 176 atoms): 25 to 495 s each on 16 vCPUs (AMD EPYC).", "r²SCAN+rVV10 single point of a slab in our DFT code, 5 runs (56 to 176 atoms): 65 to 839 s each on 16 vCPUs (AMD EPYC, Intel Xeon)."]}